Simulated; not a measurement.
{"subject": "A substitution in water: the Si–O bond of Si(SiH₃)₃–OH, attacked in water by water, with 3 further water molecules", "context": "The cluster is a free molecule that stands for one site of silicon, with no lattice to hold it. The etchant is met in rinses and every aqueous bath. Clusters and etchants are crossed systematically, so this needn't be a workable etch, and one step's rate isn't a film's etch rate.", "cluster_smiles": "[SiH3][Si:1]([SiH3])([SiH3])[OH:2]", "etchant_smiles": "[OH2:3]", "numbered_atoms": "1 is the centre, 2 leaves it, and 3 or an atom like it attacks. Protons on N, O, S and halogens are free to move, so the names are of the starting forms.", "total_charge": 0, "method": {"search": "A learned potential (OrbMol-v2), with a correction for the solvent that we fitted to DFT, searched at random for the complexes, intermediates and saddles, with protons passing directly or by way of the other molecules. It kept only paths on which the named etchant breaks the named bond, though a water may bind the centre too, and which leave the cluster's other bonds whole. So an attack by another of the molecules, on another bond or on a capping group may be faster. Most of that search ran on a quicker network that we taught to copy the potential, which then refined the lowest. All structures are closed shells, so no path by way of radicals, or of the solid's own electrons and holes, was searched.", "structures_and_vibrations": "B3LYP-D4 in PySCF, in a C-PCM continuum of water with SMD's radii (but at least 2 Å for metals), then converged the lowest candidates, followed each saddle downhill to both its ends by relaxations in short steps, and gave the vibrations, by differences of its forces. Its basis is def2-SVP on H to F, and def2-TZVP on heavier atoms without the main groups' f functions, with diffuse functions on N, chalcogens and halogens. Every structure, vibration and energy here is from DFT or beyond. ", "energies": "Final energies are single points by PySCF, in the def2-TZVPD basis with density fitting, in SMD's continuum of water at 25 °C, with SMD18's radii for Br and I and at least 2 Å for each metal. Elements past Kr have def2's scalar-relativistic core potentials, and there is no other relativity, no spin–orbit coupling and no counterpoise correction. The second continuum is C-PCM, with 1.2 times the van der Waals radii (1.32 Å for H, and at least 2.4 Å for metals) and no surface tensions. The values in a vacuum are on the same structures. There most ions with two or more negative charges don't bind their last electrons, which only the basis holds in. CCSD(T) is a composite estimate of its basis limit in a vacuum, with ωB97M-V's solvation energy added: Hartree–Fock in quadruple zeta, MP2's correlation extrapolated from triple and quadruple zeta (both by PySCF), and Psi4's DLPNO-CCSD(T) less its local MP2 in triple zeta, with its normal cut-offs, but for a tight one on pairs and looser ones on triples. The bases are jun-cc-pV(n+d)Z for H, B to F and Al to Cl, cc-pwCVnZ for the d block, and aug-cc-pwCVnZ less its highest diffuse shell for the heavier p block, with core potentials from Cu on. The d block's outer cores and the heavier p block's d shells are correlated, and other cores are frozen. On 14 small reactions of ours, the local approximation was 0.014 eV (0.6% of their mean size) from canonical CCSD(T) on average, and at most 0.04 eV (3%), and bound every complex a little too weakly.", "charges_and_bond_orders": "Charges, Wiberg's bond orders (both in intrinsic atomic orbitals) and frontier levels are ωB97M-V's in SMD. Atoms are numbered by their lines in that point's own structure, and angles are in degrees.", "free_energies": "A free energy adds to each method's energy the zero-point and thermal terms of a rigid rotor and harmonic oscillator, with Grimme's free-rotor entropy for soft modes, at 1 mol/L. Each state is the lowest arrangement that was found for it, with no symmetry number or entropy of conformers, so values are for one bond. Changes of conformer and of hydrogen bonds, the moves of protons away from an intermediate's centre or within the reactants' and products' complexes, and a metal's uptake of water are all taken to be fast.", "barriers_and_rates": "The barrier is the largest rise in free energy along the path, from the separate reactants, their complex, or any intermediate that is reached before that rise's top. B3LYP-D4, with estimated thermal terms, judges which minima off the path are so reached. But where such a minimum seemed deep enough to raise the barrier, and its way in lay within about 30 kJ/mol of that top, ωB97M-V at 25 °C settles it for all methods. Every method's barrier is along the path that is lowest by ωB97M-V, which needn't be its own lowest. Rates are Eyring's, with no tunnelling or recrossing. The continuum is that of pure water at 25 °C at every temperature, which is a rough stand-in for a hot or concentrated bath, and its own entropy is counted in the energy. Bringing molecules together costs a gas's entropy here, so a barrier from the separate reactants probably grows too fast with temperature, by roughly 15 kJ/mol in 100 K, and these rates give no reliable activation energy."}, "known_errors": "These calculations missed their check against measurements, in every method. On 31 measured rates of molecules in water, ωB97M-V's barriers are 13 kJ/mol (17%) off on average, which is over a hundredfold in rate. It orders 49 of 53 clearly different pairs of molecules' rates rightly, but its differences are about as far off as the measured ones are large. Against 19 etch rates of Si, Ge and their compounds, each taken as one site's barrier, it's 27 kJ/mol (30%) off, and orders only 16 of 21 clear pairs rightly, so it doesn't predict selectivities. Its 22 activation energies are 30 kJ/mol (51%) too low on average. No molecule tested an oxidation, fluoride's attack on Si, or any bond of Si or Ge but Si–O, and nothing tested HfO₂, ZrO₂, a low-k film or any III–V compound but AlN. For Si–O bonds, ωB97M-V's barriers are 13 kJ/mol (19%) too high on average for four methylsiloxanes with H₃O⁺ and OH⁻, but 30 (30%) too low against six etch rates of silica. In our own tests, three new searches in place of the one, with an earlier and less thorough way of following them up, moved 102 barriers by 4 kJ/mol (6%) on average, 13 of them by over 10, and by at most 26. Converging and vibrating the structures again in a triple-zeta basis on every atom moved 21 smaller cases' barriers by 1.2 kJ/mol (1.4%) on average, and by at most 4. The forces leave out the grid's response. Adding it, on a finer grid, moved 34 structures' free energies by 0.3 kJ/mol on average (0.4% of a typical barrier), and by at most 3.", "separate_reactants": {"about": "The zero of every level is the cluster alone at 1 mol/L, and the etchant together with its waters at 13.8 mol/L, which is pure water's 55.3 shared among such clusters, each in the continuum.", "cluster": {"centre": "Si2", "centre's_charge": 0.52, "centre's_neighbours": [{"atoms": "Si2–O1", "group": "OH, which leaves", "length_ang": 1.682, "bond_order": 0.74, "charge": -0.9, "hydrogen_bonds_accepted": 0}, {"atoms": "Si2–Si3", "group": "SiH₃", "length_ang": 2.348, "bond_order": 0.97, "charge": 0.39, "angle_from_the_leaving_atom": 106}, {"atoms": "Si2–Si4", "group": "SiH₃", "length_ang": 2.355, "bond_order": 0.95, "charge": 0.36, "angle_from_the_leaving_atom": 111}, {"atoms": "Si2–Si5", "group": "SiH₃", "length_ang": 2.355, "bond_order": 0.95, "charge": 0.36, "angle_from_the_leaving_atom": 111}], "highest_filled_eV": -9.275, "lowest_empty_eV": 0.667}, "etchant_with_its_waters": {"molecules": "4 H₂O", "highest_filled_eV": -11.552}}, "mechanism": "associative: the centre takes a new group, and the bond breaks afterwards", "lowest_path_found": [{"point": "the reactants' complex", "molecules": "Si₄H₁₀O + 4 H₂O", "free_energy_at_25_C_kJ_per_mol": {"ωB97M-V": 13.1, "PBE0-D3(BJ)": 7.2, "r²SCAN-D4": 8.6, "LC-ωPBE-D3(BJ)": 11.0, "CCSD(T)": 14.7, "ωB97M-V in C-PCM": 14.2}, "energy_without_thermal_terms_by_ωB97M-V_kJ_per_mol": -32.1, "centre": "Si2", "centre's_charge": 0.5, "centre's_neighbours": [{"atoms": "Si2–O5", "group": "OH, which leaves", "length_ang": 1.676, "bond_order": 0.74, "charge": -0.89, "hydrogen_bonds_accepted": 1}, {"atoms": "Si2–Si1", "group": "SiH₃", "length_ang": 2.356, "bond_order": 0.95, "charge": 0.35, "angle_from_the_leaving_atom": 111}, {"atoms": "Si2–Si3", "group": "SiH₃", "length_ang": 2.354, "bond_order": 0.96, "charge": 0.37, "angle_from_the_leaving_atom": 111}, {"atoms": "Si2–Si4", "group": "SiH₃", "length_ang": 2.348, "bond_order": 0.97, "charge": 0.39, "angle_from_the_leaving_atom": 106}], "imaginary_modes_counted_as_real_per_cm": ["10i"]}, {"point": "saddle 1", "what": "Between the two ends of its descents, Si2–O8 forms and H21 moves from O8 to O6.", "unstable_mode_per_cm": "540i", "that_mode_mostly_changes": ["O6–H21", "O8–H21"], "free_energy_at_25_C_kJ_per_mol": {"ωB97M-V": 100.8, "PBE0-D3(BJ)": 95.1, "LC-ωPBE-D3(BJ)": 103.4, "CCSD(T)": 115.7, "ωB97M-V in C-PCM": 107.9}, "energy_without_thermal_terms_by_ωB97M-V_kJ_per_mol": 53.0, "centre": "Si2", "centre's_charge": 0.71, "centre's_neighbours": [{"atoms": "Si2–O5", "group": "OH, which leaves", "length_ang": 1.795, "bond_order": 0.51, "charge": -0.91, "hydrogen_bonds_accepted": 1}, {"atoms": "Si2–Si1", "group": "SiH₃", "length_ang": 2.357, "bond_order": 0.93, "charge": 0.31, "angle_from_the_leaving_atom": 92}, {"atoms": "Si2–Si3", "group": "SiH₃", "length_ang": 2.357, "bond_order": 0.93, "charge": 0.33, "angle_from_the_leaving_atom": 97}, {"atoms": "Si2–Si4", "group": "SiH₃", "length_ang": 2.497, "bond_order": 0.76, "charge": 0.16, "angle_from_the_leaving_atom": 171}, {"atoms": "Si2–O8", "group": "OH₂", "length_ang": 1.822, "bond_order": 0.52, "charge": -0.75, "hydrogen_bonds_accepted": 0, "angle_from_the_leaving_atom": 87}], "other_changing_bonds": [{"atoms": "O6–H21", "length_ang": 1.236, "bond_order": 0.39}, {"atoms": "O8–H21", "length_ang": 1.182, "bond_order": 0.44}]}, {"point": "intermediate 1", "what": "an adduct", "molecules": "Si₄H₁₁O₂⁻ + H₃O⁺ + 2 H₂O", "free_energy_at_25_C_kJ_per_mol": {"ωB97M-V": 96.5, "PBE0-D3(BJ)": 88.9, "r²SCAN-D4": 82.5, "LC-ωPBE-D3(BJ)": 99.1, "CCSD(T)": 111.4, "ωB97M-V in C-PCM": 105.2}, "energy_without_thermal_terms_by_ωB97M-V_kJ_per_mol": 43.7, "centre": "Si2", "centre's_charge": 0.76, "centre's_neighbours": [{"atoms": "Si2–O5", "group": "OH, which leaves", "length_ang": 1.732, "bond_order": 0.62, "charge": -0.87, "hydrogen_bonds_accepted": 1}, {"atoms": "Si2–Si1", "group": "SiH₃", "length_ang": 2.493, "bond_order": 0.76, "charge": 0.16, "angle_from_the_leaving_atom": 85}, {"atoms": "Si2–Si3", "group": "SiH₃", "length_ang": 2.361, "bond_order": 0.91, "charge": 0.28, "angle_from_the_leaving_atom": 123}, {"atoms": "Si2–Si4", "group": "SiH₃", "length_ang": 2.359, "bond_order": 0.92, "charge": 0.3, "angle_from_the_leaving_atom": 123}, {"atoms": "Si2–O6", "group": "OH", "length_ang": 1.837, "bond_order": 0.45, "charge": -0.9, "hydrogen_bonds_accepted": 1, "angle_from_the_leaving_atom": 86}]}, {"point": "saddle 2", "what": "Between the two ends of its descents, Si2–O5 breaks, H21 moves from O6 to O9 and H27 moves from O9 to O5.", "unstable_mode_per_cm": "575i", "that_mode_mostly_changes": ["O6–H21", "O9–H21"], "free_energy_at_25_C_kJ_per_mol": {"ωB97M-V": 97.0, "PBE0-D3(BJ)": 89.3, "r²SCAN-D4": 83.5, "LC-ωPBE-D3(BJ)": 100.4, "CCSD(T)": 111.9, "ωB97M-V in C-PCM": 104.6}, "energy_without_thermal_terms_by_ωB97M-V_kJ_per_mol": 50.8, "centre": "Si2", "centre's_charge": 0.76, "centre's_neighbours": [{"atoms": "Si2–O5", "group": "OH, which leaves", "length_ang": 1.835, "bond_order": 0.45, "charge": -0.88, "hydrogen_bonds_accepted": 1}, {"atoms": "Si2–Si1", "group": "SiH₃", "length_ang": 2.556, "bond_order": 0.71, "charge": 0.1, "angle_from_the_leaving_atom": 176}, {"atoms": "Si2–Si3", "group": "SiH₃", "length_ang": 2.353, "bond_order": 0.92, "charge": 0.31, "angle_from_the_leaving_atom": 92}, {"atoms": "Si2–Si4", "group": "SiH₃", "length_ang": 2.354, "bond_order": 0.93, "charge": 0.32, "angle_from_the_leaving_atom": 96}, {"atoms": "Si2–O7", "group": "OH", "length_ang": 1.732, "bond_order": 0.64, "charge": -0.86, "hydrogen_bonds_accepted": 1, "angle_from_the_leaving_atom": 88}], "other_changing_bonds": [{"atoms": "O5–H27", "length_ang": 1.478, "bond_order": 0.22}, {"atoms": "O6–H21", "length_ang": 1.254, "bond_order": 0.38}, {"atoms": "O9–H21", "length_ang": 1.171, "bond_order": 0.46}, {"atoms": "O9–H27", "length_ang": 1.05, "bond_order": 0.61}]}, {"point": "the products' complex", "molecules": "Si₄H₁₀O + 4 H₂O", "free_energy_at_25_C_kJ_per_mol": {"ωB97M-V": 13.6, "PBE0-D3(BJ)": 7.7, "r²SCAN-D4": 8.9, "LC-ωPBE-D3(BJ)": 11.8, "CCSD(T)": 15.3, "ωB97M-V in C-PCM": 15.3}, "energy_without_thermal_terms_by_ωB97M-V_kJ_per_mol": -32.9, "centre": "Si2", "centre's_charge": 0.5, "centre's_neighbours": [{"atoms": "Si2–O5", "group": "OH₂, which leaves", "length_ang": 4.736, "bond_order": 0, "charge": -0.79, "hydrogen_bonds_accepted": 1}, {"atoms": "Si2–Si1", "group": "SiH₃", "length_ang": 2.354, "bond_order": 0.96, "charge": 0.37}, {"atoms": "Si2–Si3", "group": "SiH₃", "length_ang": 2.348, "bond_order": 0.97, "charge": 0.39}, {"atoms": "Si2–Si4", "group": "SiH₃", "length_ang": 2.357, "bond_order": 0.95, "charge": 0.34}, {"atoms": "Si2–O7", "group": "OH", "length_ang": 1.676, "bond_order": 0.74, "charge": -0.89, "hydrogen_bonds_accepted": 1}], "imaginary_modes_counted_as_real_per_cm": ["10i"]}], "barrier": {"at_25_C_kJ_per_mol": {"ωB97M-V": 100.8, "LC-ωPBE-D3(BJ)": 103.4, "CCSD(T)": 115.7, "ωB97M-V in C-PCM": 107.9}, "range_over_the_methods_kJ_per_mol": 25.3, "that_range_as_percent_of_ωB97M-V's_barrier": 25, "by_ωB97M-V_it_runs": "from the separate reactants to saddle 1", "its_parts_by_ωB97M-V_kJ_per_mol": {"energy_in_a_vacuum": 69.4, "the_continuum": -16.4, "zero_point_energy": -1.2, "thermal_enthalpy": -3.3, "minus_T_times_entropy": 52.3}, "the_same_rise_by_the_structures'_B3LYP-D4_kJ_per_mol": 114.4}, "rates": [{"celsius": 25, "barrier_by_ωB97M-V_kJ_per_mol": 100.8, "log10_of_the_rate_per_second_in_pure_water": {"ωB97M-V": -4.9, "PBE0-D3(BJ)": -3.9, "r²SCAN-D4": -3.0, "LC-ωPBE-D3(BJ)": -5.3, "CCSD(T)": -7.5, "ωB97M-V in C-PCM": -6.1}}, {"celsius": 80, "barrier_by_ωB97M-V_kJ_per_mol": 110.8, "log10_of_the_rate_per_second_in_pure_water": {"ωB97M-V": -3.5, "PBE0-D3(BJ)": -2.7, "r²SCAN-D4": -2.0, "LC-ωPBE-D3(BJ)": -3.9, "CCSD(T)": -5.7, "ωB97M-V in C-PCM": -4.6}}, {"celsius": 160, "barrier_by_ωB97M-V_kJ_per_mol": 125.4, "log10_of_the_rate_per_second_in_pure_water": {"ωB97M-V": -2.2, "PBE0-D3(BJ)": -1.5, "r²SCAN-D4": -0.9, "LC-ωPBE-D3(BJ)": -2.5, "CCSD(T)": -4.0, "ωB97M-V in C-PCM": -3.0}}], "another_path": {"mechanism": "associative: the centre takes a new group, and the bond breaks afterwards", "points": ["the reactants' complex", {"point": "saddle 3", "what": "Between the two ends of its descents, Si2–O8 forms, H21 moves from O6 to O7, H23 moves from O7 to O5 and H25 moves from O8 to O6.", "unstable_mode_per_cm": "548i", "that_mode_mostly_changes": ["O6–H21", "O7–H21"], "free_energy_at_25_C_kJ_per_mol": {"ωB97M-V": 103.1, "PBE0-D3(BJ)": 96.9, "r²SCAN-D4": 89.2, "LC-ωPBE-D3(BJ)": 107.3, "CCSD(T)": 118.8, "ωB97M-V in C-PCM": 110.9}, "energy_without_thermal_terms_by_ωB97M-V_kJ_per_mol": 58.1, "centre": "Si2", "centre's_charge": 0.79, "centre's_neighbours": [{"atoms": "Si2–O5", "group": "OH, which leaves", "length_ang": 1.722, "bond_order": 0.65, "charge": -0.85, "hydrogen_bonds_accepted": 1}, {"atoms": "Si2–Si1", "group": "SiH₃", "length_ang": 2.577, "bond_order": 0.69, "charge": 0.08, "angle_from_the_leaving_atom": 90}, {"atoms": "Si2–Si3", "group": "SiH₃", "length_ang": 2.355, "bond_order": 0.92, "charge": 0.3, "angle_from_the_leaving_atom": 122}, {"atoms": "Si2–Si4", "group": "SiH₃", "length_ang": 2.353, "bond_order": 0.92, "charge": 0.31, "angle_from_the_leaving_atom": 120}, {"atoms": "Si2–O8", "group": "OH", "length_ang": 1.826, "bond_order": 0.46, "charge": -0.89, "hydrogen_bonds_accepted": 1, "angle_from_the_leaving_atom": 89}], "other_changing_bonds": [{"atoms": "O5–H23", "length_ang": 1.534, "bond_order": 0.18}, {"atoms": "O6–H21", "length_ang": 1.251, "bond_order": 0.38}, {"atoms": "O6–H25", "length_ang": 1.032, "bond_order": 0.65}, {"atoms": "O7–H21", "length_ang": 1.172, "bond_order": 0.46}, {"atoms": "O7–H23", "length_ang": 1.03, "bond_order": 0.65}, {"atoms": "O8–H25", "length_ang": 1.534, "bond_order": 0.19}]}, {"point": "intermediate 2", "what": "an adduct", "molecules": "Si₄H₁₂O₂ + 3 H₂O", "free_energy_at_25_C_kJ_per_mol": {"ωB97M-V": 96.6, "PBE0-D3(BJ)": 96.3, "r²SCAN-D4": 91.4, "LC-ωPBE-D3(BJ)": 101.6, "CCSD(T)": 107.6, "ωB97M-V in C-PCM": 100.3}, "energy_without_thermal_terms_by_ωB97M-V_kJ_per_mol": 45.9, "centre": "Si2", "centre's_charge": 0.71, "centre's_neighbours": [{"atoms": "Si2–O5", "group": "OH₂, which leaves", "length_ang": 1.833, "bond_order": 0.49, "charge": -0.71, "hydrogen_bonds_accepted": 0}, {"atoms": "Si2–Si1", "group": "SiH₃", "length_ang": 2.462, "bond_order": 0.81, "charge": 0.18, "angle_from_the_leaving_atom": 88}, {"atoms": "Si2–Si3", "group": "SiH₃", "length_ang": 2.359, "bond_order": 0.93, "charge": 0.32, "angle_from_the_leaving_atom": 121}, {"atoms": "Si2–Si4", "group": "SiH₃", "length_ang": 2.371, "bond_order": 0.91, "charge": 0.32, "angle_from_the_leaving_atom": 122}, {"atoms": "Si2–O8", "group": "OH", "length_ang": 1.787, "bond_order": 0.51, "charge": -0.9, "hydrogen_bonds_accepted": 1, "angle_from_the_leaving_atom": 85}]}, {"point": "saddle 4", "what": "Between the two ends of its descents, Si2–O5 breaks.", "unstable_mode_per_cm": "49i", "that_mode_mostly_changes": ["Si2–O5"], "free_energy_at_25_C_kJ_per_mol": {"ωB97M-V": 101.4, "PBE0-D3(BJ)": 102.0, "r²SCAN-D4": 97.2, "LC-ωPBE-D3(BJ)": 107.2, "CCSD(T)": 111.9, "ωB97M-V in C-PCM": 104.6}, "energy_without_thermal_terms_by_ωB97M-V_kJ_per_mol": 47.5, "centre": "Si2", "centre's_charge": 0.68, "centre's_neighbours": [{"atoms": "Si2–O5", "group": "OH₂, which leaves", "length_ang": 1.901, "bond_order": 0.43, "charge": -0.71, "hydrogen_bonds_accepted": 0}, {"atoms": "Si2–Si1", "group": "SiH₃", "length_ang": 2.388, "bond_order": 0.9, "charge": 0.3, "angle_from_the_leaving_atom": 140}, {"atoms": "Si2–Si3", "group": "SiH₃", "length_ang": 2.446, "bond_order": 0.83, "charge": 0.21, "angle_from_the_leaving_atom": 86}, {"atoms": "Si2–Si4", "group": "SiH₃", "length_ang": 2.348, "bond_order": 0.94, "charge": 0.33, "angle_from_the_leaving_atom": 110}, {"atoms": "Si2–O6", "group": "OH", "length_ang": 1.76, "bond_order": 0.56, "charge": -0.89, "hydrogen_bonds_accepted": 1, "angle_from_the_leaving_atom": 84}]}, "the products' complex"], "barrier_at_25_C_kJ_per_mol": {"ωB97M-V": 103.1, "PBE0-D3(BJ)": 102.0, "r²SCAN-D4": 97.2, "LC-ωPBE-D3(BJ)": 107.3, "CCSD(T)": 118.8, "ωB97M-V in C-PCM": 110.9}}, "a_third_path": {"mechanism": "associative: the centre takes a new group, and the bond breaks afterwards", "points": ["the reactants' complex", {"point": "saddle 5", "what": "Between the two ends of its descents, Si2–O9 forms.", "unstable_mode_per_cm": "45i", "that_mode_mostly_changes": ["Si2–O9"], "free_energy_at_25_C_kJ_per_mol": {"ωB97M-V": 97.2, "PBE0-D3(BJ)": 97.6, "r²SCAN-D4": 93.2, "LC-ωPBE-D3(BJ)": 102.8, "CCSD(T)": 107.9, "ωB97M-V in C-PCM": 101.2}, "energy_without_thermal_terms_by_ωB97M-V_kJ_per_mol": 47.1, "centre": "Si2", "centre's_charge": 0.68, "centre's_neighbours": [{"atoms": "Si2–O5", "group": "OH, which leaves", "length_ang": 1.764, "bond_order": 0.55, "charge": -0.89, "hydrogen_bonds_accepted": 1}, {"atoms": "Si2–Si1", "group": "SiH₃", "length_ang": 2.35, "bond_order": 0.94, "charge": 0.33, "angle_from_the_leaving_atom": 101}, {"atoms": "Si2–Si3", "group": "SiH₃", "length_ang": 2.388, "bond_order": 0.89, "charge": 0.3, "angle_from_the_leaving_atom": 86}, {"atoms": "Si2–Si4", "group": "SiH₃", "length_ang": 2.438, "bond_order": 0.84, "charge": 0.22, "angle_from_the_leaving_atom": 163}, {"atoms": "Si2–O9", "group": "OH₂", "length_ang": 1.902, "bond_order": 0.43, "charge": -0.71, "hydrogen_bonds_accepted": 0, "angle_from_the_leaving_atom": 84}]}, {"point": "intermediate 3", "what": "an adduct", "molecules": "Si₄H₁₂O₂ + 3 H₂O", "free_energy_at_25_C_kJ_per_mol": {"ωB97M-V": 94.7, "PBE0-D3(BJ)": 93.3, "r²SCAN-D4": 87.4, "LC-ωPBE-D3(BJ)": 99.1, "CCSD(T)": 105.0, "ωB97M-V in C-PCM": 98.1}, "energy_without_thermal_terms_by_ωB97M-V_kJ_per_mol": 43.5, "centre": "Si2", "centre's_charge": 0.71, "centre's_neighbours": [{"atoms": "Si2–O5", "group": "OH, which leaves", "length_ang": 1.794, "bond_order": 0.49, "charge": -0.91, "hydrogen_bonds_accepted": 1}, {"atoms": "Si2–Si1", "group": "SiH₃", "length_ang": 2.367, "bond_order": 0.92, "charge": 0.31, "angle_from_the_leaving_atom": 94}, {"atoms": "Si2–Si3", "group": "SiH₃", "length_ang": 2.365, "bond_order": 0.92, "charge": 0.3, "angle_from_the_leaving_atom": 94}, {"atoms": "Si2–Si4", "group": "SiH₃", "length_ang": 2.462, "bond_order": 0.82, "charge": 0.19, "angle_from_the_leaving_atom": 170}, {"atoms": "Si2–O9", "group": "OH₂", "length_ang": 1.815, "bond_order": 0.5, "charge": -0.7, "hydrogen_bonds_accepted": 0, "angle_from_the_leaving_atom": 82}]}, {"point": "saddle 6", "what": "Between the two ends of its descents, Si2–O5 breaks, H21 moves from O6 to O9, H23 moves from O7 to O6 and H27 moves from O9 to O5.", "unstable_mode_per_cm": "535i", "that_mode_mostly_changes": ["O9–H21", "O6–H21"], "free_energy_at_25_C_kJ_per_mol": {"ωB97M-V": 103.9, "PBE0-D3(BJ)": 97.8, "r²SCAN-D4": 89.7, "LC-ωPBE-D3(BJ)": 108.1, "CCSD(T)": 119.3, "ωB97M-V in C-PCM": 110.9}, "energy_without_thermal_terms_by_ωB97M-V_kJ_per_mol": 59.3, "centre": "Si2", "centre's_charge": 0.78, "centre's_neighbours": [{"atoms": "Si2–O5", "group": "OH, which leaves", "length_ang": 1.83, "bond_order": 0.46, "charge": -0.89, "hydrogen_bonds_accepted": 1}, {"atoms": "Si2–Si1", "group": "SiH₃", "length_ang": 2.354, "bond_order": 0.92, "charge": 0.31, "angle_from_the_leaving_atom": 96}, {"atoms": "Si2–Si3", "group": "SiH₃", "length_ang": 2.355, "bond_order": 0.92, "charge": 0.3, "angle_from_the_leaving_atom": 91}, {"atoms": "Si2–Si4", "group": "SiH₃", "length_ang": 2.568, "bond_order": 0.69, "charge": 0.08, "angle_from_the_leaving_atom": 177}, {"atoms": "Si2–O7", "group": "OH", "length_ang": 1.724, "bond_order": 0.64, "charge": -0.85, "hydrogen_bonds_accepted": 1, "angle_from_the_leaving_atom": 89}], "other_changing_bonds": [{"atoms": "O5–H27", "length_ang": 1.535, "bond_order": 0.19}, {"atoms": "O6–H21", "length_ang": 1.17, "bond_order": 0.46}, {"atoms": "O6–H23", "length_ang": 1.031, "bond_order": 0.65}, {"atoms": "O7–H23", "length_ang": 1.534, "bond_order": 0.18}, {"atoms": "O9–H21", "length_ang": 1.254, "bond_order": 0.38}, {"atoms": "O9–H27", "length_ang": 1.033, "bond_order": 0.65}]}, "the products' complex"], "barrier_at_25_C_kJ_per_mol": {"ωB97M-V": 103.9, "PBE0-D3(BJ)": 97.8, "r²SCAN-D4": 93.2, "LC-ωPBE-D3(BJ)": 108.1, "CCSD(T)": 119.3, "ωB97M-V in C-PCM": 110.9}}, "starts_in_the_search": 9422, "series": ["Si–OH, with H or SiH₃ on the centre, in which what changes is the number of SiH₃ groups on the centre", "Si(SiH₃)₃–OH with each etchant"], "structures_ang": {"the separate cluster": ["O 1.769 0.957 -0.796", "Si 0.400 0.199 -0.180", "Si 0.738 -2.098 -0.523", "Si 0.139 0.630 2.121", "Si -1.545 0.896 -1.312", "H 1.812 1.925 -0.749", "H 1.955 -2.570 0.191", "H -0.440 -2.839 0.001", "H 0.890 -2.403 -1.970", "H 1.317 0.153 2.893", "H -0.026 2.088 2.373", "H -1.073 -0.075 2.619", "H -1.761 2.358 -1.143", "H -2.724 0.178 -0.758", "H -1.449 0.602 -2.767"], "the reactants' complex": ["Si 1.231 -1.464 0.708", "Si -0.929 -1.085 -0.152", "Si -1.204 -2.347 -2.120", "Si -2.509 -1.715 1.466", "O -1.184 0.544 -0.453", "O 2.691 1.919 -0.938", "O 0.374 1.599 -2.308", "O 1.906 2.490 1.610", "O -0.815 2.218 1.695", "H 1.455 -0.679 1.952", "H 1.388 -2.909 1.029", "H 2.283 -1.088 -0.275", "H -2.582 -2.203 -2.663", "H -0.954 -3.785 -1.834", "H -0.243 -1.899 -3.164", "H -2.318 -3.149 1.812", "H -3.897 -1.527 0.966", "H -2.341 -0.902 2.701", "H -0.619 0.956 -1.174", "H 2.421 2.118 -0.004", "H 3.163 1.074 -0.886", "H 0.525 0.962 -3.024", "H 1.253 1.698 -1.854", "H 0.921 2.412 1.681", "H 2.103 3.412 1.835", "H -1.115 1.719 2.470", "H -1.006 1.629 0.926"], "saddle 1": ["Si 1.559 1.104 -0.862", "Si 0.543 -0.854 -0.031", "Si 1.718 -2.869 -0.377", "Si -0.622 -1.213 -2.211", "O 1.139 -0.550 1.634", "O -2.795 0.756 0.100", "O 0.251 1.797 2.630", "O -1.139 -0.908 0.666", "O -1.539 2.877 0.914", "H 2.515 1.808 0.042", "H 2.301 0.755 -2.107", "H 0.526 2.104 -1.258", "H 0.823 -4.033 -0.107", "H 2.938 -3.068 0.459", "H 2.132 -2.976 -1.805", "H -1.198 -2.591 -2.368", "H 0.278 -1.053 -3.397", "H -1.784 -0.306 -2.502", "H 1.012 -1.255 2.289", "H -2.954 0.801 -0.858", "H -1.961 -0.123 0.342", "H 0.614 0.930 2.301", "H 1.028 2.352 2.794", "H -2.343 1.629 0.367", "H -1.153 -0.901 1.640", "H -1.045 3.276 0.181", "H -0.844 2.510 1.526"], "intermediate 1": ["Si 2.321 -0.448 -1.481", "Si 0.786 -0.476 0.483", "Si -0.743 -1.829 -0.702", "Si 2.383 -1.711 1.705", "O 0.820 1.249 0.340", "O -0.325 -0.206 1.922", "O -2.815 1.599 -0.915", "O -0.536 2.311 -1.703", "O -2.602 0.976 1.465", "H 3.623 0.264 -1.236", "H 2.746 -1.798 -1.981", "H 1.784 0.230 -2.710", "H -1.819 -2.480 0.108", "H -0.036 -2.921 -1.433", "H -1.454 -1.026 -1.744", "H 3.507 -0.820 2.125", "H 2.992 -2.784 0.866", "H 1.894 -2.368 2.956", "H 0.386 1.697 1.085", "H -0.530 -1.027 2.392", "H -1.712 0.530 1.666", "H -1.879 1.913 -1.270", "H -3.064 0.801 -1.415", "H 0.057 1.960 -0.981", "H -0.427 3.274 -1.695", "H -2.642 1.768 2.023", "H -2.713 1.322 0.127"], "saddle 2": ["Si 1.546 1.780 -1.466", "Si 0.369 -0.418 -0.903", "Si 1.676 -0.471 1.052", "Si 1.370 -1.364 -2.811", "O -0.544 -1.928 -0.399", "O -2.542 0.415 1.292", "O -1.161 0.387 -1.009", "O -1.220 2.077 2.929", "O -1.807 -1.834 1.781", "H 0.794 2.640 -2.448", "H 2.904 1.639 -2.091", "H 1.791 2.719 -0.316", "H 1.695 -1.734 1.849", "H 1.250 0.608 1.993", "H 3.089 -0.163 0.685", "H 0.943 -2.753 -3.161", "H 1.134 -0.530 -4.027", "H 2.847 -1.404 -2.609", "H -1.211 -2.213 -1.045", "H -2.070 1.058 1.893", "H -2.227 -0.751 1.629", "H -1.128 1.273 -1.399", "H -2.095 0.495 0.403", "H -0.273 1.894 2.813", "H -1.318 3.015 2.700", "H -2.541 -2.470 1.778", "H -1.270 -1.966 0.888"], "the products' complex": ["Si -1.982 -0.014 -2.628", "Si -0.939 -0.805 -0.670", "Si -1.589 -3.020 -0.239", "Si -1.604 0.558 1.134", "O 1.671 2.900 0.702", "O 2.165 -1.429 1.397", "O 0.727 -0.815 -0.852", "O 1.784 1.484 -1.609", "O 2.085 1.011 2.628", "H -3.456 0.019 -2.432", "H -1.518 1.364 -2.945", "H -1.678 -0.888 -3.793", "H -1.208 -3.916 -1.363", "H -0.950 -3.527 1.005", "H -3.065 -3.071 -0.069", "H -0.960 0.127 2.403", "H -1.255 1.985 0.896", "H -3.080 0.461 1.300", "H 0.763 3.218 0.820", "H 3.061 -1.700 1.147", "H 1.323 0.967 3.226", "H 1.143 0.045 -1.163", "H 1.696 -1.264 0.543", "H 1.214 1.921 -2.261", "H 1.732 2.051 -0.794", "H 1.795 2.221 1.415", "H 2.125 0.117 2.203"], "saddle 3": ["Si -0.132 -1.653 -1.927", "Si 0.090 -0.594 0.412", "Si 2.414 -0.604 0.029", "Si -0.878 -2.569 1.248", "O -0.914 0.719 -0.071", "O 1.327 2.559 2.096", "O -0.103 3.126 0.237", "O 0.313 0.214 2.034", "O -2.518 0.818 -2.287", "H 0.826 -2.785 -2.179", "H -1.463 -2.265 -2.278", "H 0.128 -0.728 -3.087", "H 2.747 0.101 -1.244", "H 2.879 -2.011 -0.137", "H 3.276 0.010 1.084", "H -0.215 -3.750 0.623", "H -0.838 -2.785 2.728", "H -2.317 -2.644 0.857", "H -1.424 0.646 -0.911", "H -0.835 3.700 0.522", "H 0.627 2.955 1.138", "H -3.179 0.109 -2.317", "H -0.494 2.187 0.080", "H -0.516 0.353 2.520", "H 1.010 1.577 2.138", "H 2.265 2.546 1.843", "H -2.075 0.770 -3.149"], "intermediate 2": ["Si -0.179 -1.721 -1.932", "Si 0.152 -0.704 0.286", "Si 2.493 -0.662 -0.002", "Si -0.774 -2.591 1.383", "O -0.893 0.697 -0.266", "O 1.468 2.609 2.070", "O -0.846 3.071 0.714", "O 0.288 0.194 1.825", "O -2.039 1.086 -2.575", "H 0.365 -1.008 -3.135", "H 0.532 -3.038 -1.911", "H -1.593 -2.058 -2.302", "H 2.866 0.569 -0.761", "H 2.958 -1.819 -0.817", "H 3.300 -0.646 1.253", "H 0.033 -3.055 2.550", "H -2.112 -2.211 1.928", "H -0.994 -3.775 0.505", "H -1.309 0.778 -1.181", "H -1.546 3.241 1.365", "H 0.001 3.075 1.230", "H -2.702 0.427 -2.838", "H -0.896 1.621 0.184", "H -0.549 0.426 2.259", "H 1.162 1.666 1.996", "H 2.255 2.671 1.507", "H -1.442 1.158 -3.338"], "saddle 4": ["Si -0.636 1.459 2.308", "Si -0.352 0.683 0.068", "Si 1.961 1.479 0.097", "Si -1.088 2.338 -1.426", "O 0.312 -0.822 -0.885", "O -1.788 -0.316 0.258", "O 2.651 -1.162 -2.042", "O -0.411 -3.259 -0.356", "O -1.641 -2.440 1.939", "H 0.372 0.854 3.230", "H -0.401 2.932 2.368", "H -1.970 1.209 2.930", "H 2.030 2.750 0.882", "H 2.570 1.806 -1.231", "H 2.931 0.549 0.757", "H -0.693 2.008 -2.827", "H -2.562 2.567 -1.440", "H -0.437 3.638 -1.094", "H -0.017 -1.770 -0.709", "H -2.084 -0.795 -0.533", "H -0.910 -3.147 0.492", "H 2.898 -0.458 -2.664", "H 3.408 -1.236 -1.439", "H -1.052 -3.620 -0.987", "H 1.225 -0.881 -1.297", "H -2.526 -2.758 2.175", "H -1.788 -1.605 1.426"], "saddle 5": ["Si 2.846 -0.964 0.044", "Si 0.706 -0.091 -0.382", "Si 0.601 0.848 -2.576", "Si 1.167 2.082 0.621", "O -0.107 -1.498 -1.068", "O -2.776 -1.547 0.872", "O -0.884 1.038 3.254", "O -2.708 -1.404 -1.858", "O -0.453 -0.405 1.093", "H 3.887 0.076 -0.194", "H 3.203 -2.150 -0.788", "H 2.982 -1.387 1.469", "H -0.818 1.184 -2.904", "H 1.368 2.118 -2.719", "H 1.065 -0.063 -3.664", "H 2.285 2.718 -0.139", "H 1.606 2.091 2.053", "H 0.030 3.053 0.556", "H -0.212 -2.266 -0.483", "H -2.917 -1.541 -0.108", "H -2.795 -2.482 1.129", "H -1.446 1.813 3.090", "H -0.097 1.394 3.697", "H -2.932 -0.518 -2.182", "H -1.729 -1.382 -1.704", "H -0.540 0.196 1.892", "H -1.331 -0.913 0.999"], "intermediate 3": ["Si 2.831 -1.045 0.004", "Si 0.699 -0.069 -0.319", "Si 0.334 1.098 -2.343", "Si 1.429 1.994 0.809", "O -0.042 -1.585 -0.928", "O -2.659 -1.771 0.971", "O -1.253 1.388 2.866", "O -2.603 -1.819 -1.742", "O -0.626 -0.208 0.914", "H 3.934 -0.044 -0.038", "H 3.178 -2.129 -0.962", "H 2.870 -1.667 1.362", "H -1.091 1.545 -2.371", "H 1.168 2.325 -2.488", "H 0.536 0.277 -3.573", "H 0.452 3.133 0.826", "H 2.614 2.517 0.060", "H 1.893 1.876 2.231", "H 0.486 -1.973 -1.641", "H -2.832 -1.874 0.000", "H -2.474 -2.666 1.296", "H -1.526 2.283 2.608", "H -0.587 1.519 3.559", "H -2.907 -0.979 -2.119", "H -1.637 -1.683 -1.546", "H -0.801 0.460 1.650", "H -1.384 -0.902 0.917"], "saddle 6": ["Si 1.411 -1.478 -2.205", "Si 0.473 -0.484 -0.287", "Si 1.829 -0.359 1.634", "Si 1.583 1.704 -1.043", "O -0.336 -2.006 0.329", "O -2.672 0.117 1.638", "O -1.081 0.258 -0.364", "O -1.685 2.658 -1.540", "O -1.620 -1.861 2.533", "H 0.736 -0.969 -3.436", "H 1.367 -2.970 -2.295", "H 2.845 -1.081 -2.322", "H 1.712 -1.473 2.623", "H 1.552 0.900 2.388", "H 3.263 -0.296 1.230", "H 1.342 2.120 -2.470", "H 1.206 2.937 -0.266", "H 3.084 1.693 -0.953", "H -1.010 -2.357 -0.275", "H -2.526 0.891 2.208", "H -2.236 -0.834 2.160", "H -1.170 1.138 -0.800", "H -2.064 0.230 0.813", "H -1.278 3.437 -1.130", "H -1.433 2.719 -2.475", "H -2.234 -2.609 2.620", "H -1.059 -2.026 1.683"]}, "run_times": ["search by a learned potential (OrbMol-v2) plus a model of solvation (27 atoms): 729 s on 32 vCPUs (AMD EPYC).", "convergence of saddles, with the descents to their ends, by B3LYP-D4 in C-PCM water, in PySCF, 9 runs (27 atoms): 565 to 1,107 s each on 8 vCPUs (AMD EPYC, Intel Xeon).", "relaxation of the lowest candidates by B3LYP-D4 in C-PCM water, in PySCF, 6 runs (27 atoms): 115 to 546 s each on 8 vCPUs (AMD EPYC, Intel Xeon).", "vibrations by B3LYP-D4 in C-PCM water, in PySCF, 12 runs (15 to 27 atoms): 125 to 1,165 s each on 16 vCPUs (AMD EPYC, Intel Xeon).", "def2-TZVPD single points in PySCF, in four functionals in SMD water, and in ωB97M-V also in C-PCM and a vacuum, 16 runs (3 to 27 atoms): 18 to 1,080 s each on 4 vCPUs (AMD EPYC, Intel Xeon).", "search by a learned potential (OrbMol-v2) plus a model of solvation, 2 runs (12 to 15 atoms): 21 to 287 s each on 16 vCPUs (AMD EPYC).", "relaxation of the lowest candidates by B3LYP-D4 in C-PCM water, in PySCF, 3 runs (3 to 15 atoms): 17 to 133 s each on 4 vCPUs (AMD EPYC).", "vibrations by B3LYP-D4 in C-PCM water, in PySCF, 2 runs (3 to 12 atoms): 7 to 235 s each on 4 vCPUs (AMD EPYC, Intel Xeon).", "search by a learned potential (OrbMol-v2) plus a model of solvation (3 atoms): 10 s on 4 vCPUs (AMD EPYC)."]}